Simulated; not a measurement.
{"series": "Adsorption of aniline on AlN(10-10)", "what_changes": "how the surface is ended", "about": "These values are gathered from the members' own records, and the series may have further members that aren't given here. A pair of members is compared in the methods that have both. The methods disagree on it if two put it in opposite orders, each by more than any stated margin, and it's otherwise too close to tell if one is within that margin. Signs are counted likewise. A percentage is null where the mean size is within the margin. Agreement between methods doesn't show that they're right.", "quantities": [{"quantity": "adsorption energy, in eV", "methods_and_checks": ["Plane-wave PAW DFT, with one adsorbate in a periodic slab's cell. A learned potential proposed the poses, r²SCAN+rVV10 relaxed the best, and the other functionals took its lowest structure, which they relaxed again on metals and left as it was elsewhere, so another form may be lower in them. Each value is for the lowest structure found in which the adsorbate stays whole, counted from the clean slab and the free adsorbate, and is negative for binding. A member that reacted in every start, or in effect in its lowest structure, is missing. Reactions weren't searched for and no barrier was calculated, so a member with no remark on a lower product may be only metastable too. Members can also differ in their cell, as each one's coverage shows, and unlike surfaces in their slab's thickness and in how fully they're ended."], "members": [{"member": "bare AlN(10-10)", "note": "1.1 per nm²; N bonded to the surface's Al at 2.03 Å, hydrogen-bonded; its class is unchecked against measurements", "r²SCAN+rVV10": -2.33, "rev-vdW-DF2": -2.14, "RPBE-D3": -2.11, "HSE06-D3": -2.51, "ωB97M-V": -2.44}, {"member": "AlN(10-10), with one F on each top Al and one H on each top N", "note": "1.1 per nm²; hydrogen-bonded; its class is unchecked against measurements", "r²SCAN+rVV10": -0.87, "rev-vdW-DF2": -0.75, "RPBE-D3": -0.77, "HSE06-D3": -0.92, "ωB97M-V": -0.91}, {"member": "AlN(10-10), with one NH₂ on each top Al and one H on each top N", "note": "1.1 per nm²; hydrogen-bonded; its class is unchecked against measurements", "r²SCAN+rVV10": -0.65, "rev-vdW-DF2": -0.57, "RPBE-D3": -0.64, "HSE06-D3": -0.71, "ωB97M-V": -0.65}, {"member": "AlN(10-10), with one OH on each top Al and one H on each top N", "note": "1.1 per nm²; hydrogen-bonded; counted from a metastable form of the clean slab; its class is unchecked against measurements", "r²SCAN+rVV10": -0.72, "rev-vdW-DF2": -0.66, "RPBE-D3": -0.64, "HSE06-D3": -0.78, "ωB97M-V": -0.69}], "agreement": {"margin": 0.05, "all methods": {"on_each_member's_sign": {"agree": 4, "disagree": 0}, "on_each_pair's_order": {"agree": 5, "disagree": 0, "too_close_to_tell": 1}}, "rev-vdW-DF2 against r²SCAN+rVV10": {"on_each_member's_sign": {"agree": 4, "disagree": 0}, "on_each_pair's_order": {"agree": 6, "disagree": 0}, "mean_difference": 0.112, "mean_absolute_difference_as_percent_of_the_mean_size": 9.8, "mean_absolute_difference_in_changes_between_members_as_percent_of_their_mean_size": 8.3}, "RPBE-D3 against r²SCAN+rVV10": {"on_each_member's_sign": {"agree": 4, "disagree": 0}, "on_each_pair's_order": {"agree": 5, "disagree": 0, "too_close_to_tell": 1}, "mean_difference": 0.103, "mean_absolute_difference_as_percent_of_the_mean_size": 9.0, "mean_absolute_difference_in_changes_between_members_as_percent_of_their_mean_size": 12.5}, "HSE06-D3 against r²SCAN+rVV10": {"on_each_member's_sign": {"agree": 4, "disagree": 0}, "on_each_pair's_order": {"agree": 6, "disagree": 0}, "mean_difference": -0.0875, "mean_absolute_difference_as_percent_of_the_mean_size": 7.7, "mean_absolute_difference_in_changes_between_members_as_percent_of_their_mean_size": 7.5}, "ωB97M-V against r²SCAN+rVV10": {"on_each_member's_sign": {"agree": 4, "disagree": 0}, "on_each_pair's_order": {"agree": 5, "disagree": 0, "too_close_to_tell": 1}, "mean_difference": -0.03, "mean_absolute_difference_as_percent_of_the_mean_size": 3.9, "mean_absolute_difference_in_changes_between_members_as_percent_of_their_mean_size": 8.9}}}]}